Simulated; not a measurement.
{"formula": "RaHg4", "space_group": "I4/mmm", "property": "plasma frequency and Fermi velocity", "method": {"name": "r²SCAN", "program": "The DFT code and BoltzTraP2 26.3.1", "known_error": "In our tests on 28 metals, its plasma frequencies missed the measured ones by 13% in the median and were mostly too high, most of all in the magnets Fe and FeSn, at 1.7 and 2.6 times the measured."}, "notes": ["BoltzTraP2 interpolated the bands from 4242 irreducible k-points. The sums over the Fermi surface are at 300 K, without spin–orbit coupling. The plasma frequency is Drude's, unscreened. All electrons are taken to have one mean free path λ, which isn't calculated. Correlations that make electrons heavier are left out.", "The remaining notes are on the crystal's structure and ground state.", "Nearly all the compounds of Ra from which the hull is built are copies of like elements' compounds, so a missing competing phase is likelier than usual."], "structure": {"cell": {"a": 7.241, "c": 5.772}, "sites": [["Ra", "2a", 0, 0, 0], ["Hg", "8j", 0.2001, 0.5, 0]], "relaxed_in": "r²SCAN", "starting_structure": "a guess, made by putting other elements into another crystal's structure, with its cell estimated from like compounds, by learned potentials and a fit to DFT's volumes"}, "values": {"plasma_frequency_eV": 4.09, "rms_fermi_velocity_1e5_m_per_s": 6.61, "resistivity_times_mean_free_path_1e-16_ohm_m2": 20.8, "lowest_plasma_frequency_eV": 3.78, "highest_plasma_frequency_eV": 4.23, "resistivity_times_mean_free_path_along_best_axis_1e-16_ohm_m2": 19.4, "resistivity_times_mean_free_path_along_worst_axis_1e-16_ohm_m2": 24.3}, "ground_state": {"method": "r²SCAN", "program": "dft", "energy_above_hull_meV_per_atom": 0, "magnetic_order": "none"}, "notes_on_the_results": {"notes": ["The plasma frequency is 4.23 eV in the ab plane and 3.78 along c, with a root mean square of 4.09. On their own k-mesh, these sums have 0.44 states per eV and atom at the Fermi level.", "The resistivity times λ is 19.4 × 10⁻¹⁶ Ω m² in the ab plane and 24.3 along c, with a harmonic mean of 20.8.", "The remaining notes are on the crystal's structure and ground state.", "The crystal's relaxation began in space group I4/m with 5 atoms in the primitive cell, and ended within 0.03 Å of the higher symmetry of space group I4/mmm."]}, "run_times": {"this_property": ["r²SCAN single point with band energies, 2 runs (5 atoms, 7×7×7 k-mesh): 27 s (bands at 75 k-points) and 40 s (bands at 192 k-points) on 4 vCPUs (Intel Xeon).", "r²SCAN single point with band energies, 9 runs (5 atoms, 7×7×7 k-mesh): from 6 s (bands at 320 k-points) to 73 s (bands at 1,414 k-points) on 16 vCPUs, summing to 5.3 min.", "BoltzTraP2, band interpolation and Boltzmann transport, 4 runs (5 atoms, 4 bands): from 10 s (75 irreducible k-points) to 15 s (1,437 irreducible k-points) on 4 vCPUs (Intel Xeon), summing to 46 s.", "BoltzTraP2, band interpolation and Boltzmann transport (5 atoms, 4 bands, 4,242 irreducible k-points): 53 s on 32 vCPUs (AMD EPYC).", "Together these used 2.0 vCPU-hours."]}}